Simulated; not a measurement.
{"reaction": "WH2(O)F2 + AlH3 → WH3(O)F + AlH2F", "what": "Exchange of ligands in the gas: F on W changes places with H on the Al of AlH3.", "about": "One reaction of two uncharged molecules in the gas. The first is a precursor for atomic layer or chemical vapour deposition, a fragment of one or the product of its earlier exchanges, and the other a co-reactant, etchant, by-product or radical that it may meet. Such reactions run where doses overlap, and are only analogues of those on a surface. The reaction was listed by rule, so the same pair may react faster in another way, and its molecules may never have been made. Each is taken as a monomer, though some, such as BH3 and many of Al's, dimerise. Formulas show which atoms are joined, and no multiple bonds.", "method": {"program": "PySCF 2.15.1, in Gaussian basis sets with density fitting. Elements beyond Kr have scalar-relativistic core potentials, and lighter ones no relativity.", "search": "The learned potential OrbMol-v2 searched each molecule's shapes, conformers and spins. It sought the path from random guesses with the bonds half made, and by drawing the free molecules together, and followed each saddle down on both sides. Isomers of one complex are taken to interconvert freely.", "structures": "The lowest few forms of each molecule and the lowest path's saddles were relaxed in ωB97X-D3(BJ), in def2-TZVP with def2-SVP on C and H. So were that path's intermediates, and the reactants' complex and the deepest one where the potential binds them by over 34 kJ/mol, in one whole spin. That functional also gave the harmonic vibrations (by finite differences), the dipoles, the Mayer bond orders and the Hirshfeld charges, whose free atoms are spherical, spin-restricted Hartree–Fock ones. A structure that is marked as repeated is ωB97X-V's instead, as are its vibrations.", "energies": "Single points on those structures in def2-TZVPD, with no counterpoise correction. ωB97M-V is the main method, and each molecule has the spin that is lowest in it. Open shells are unrestricted, and so is a singlet saddle, pair's complex or molecule with a partly filled d shell, where ωB97X-D3(BJ) finds that lower. Those states were tested for stability only in that functional, from which the others start. The d⁰ molecules of Cr, Ru and Os were tested too, unless a doubt says otherwise, but are taken as open shells only where all four functionals prefer that by 8 kJ/mol or more, since exact exchange favours it. Other singlet molecules are restricted and untested. r²SCAN has no exact exchange, and usually puts barriers too low. Spin–orbit coupling is left out, but for the levels of free O, OH and halogen atoms, which are from separate first-order PBE0 runs in our DFT code.", "CCSD(T)": "On restricted Hartree–Fock orbitals with a frozen core, in def2-TZVPP, plus MP2's change on going to def2-QZVPP. It isn't extrapolated to a complete basis. Transition metals' outer s and p shells, and the d shells of Ga to Br and In to I, are correlated in these valence bases with no counterpoise correction, which overbinds their saddles and complexes (by up to 26 kJ/mol, or 39%, in a few tests in MP2).", "thermal_terms": "Ideal gases at 1 bar, of rigid rotors with unscaled harmonic vibrations, each in one conformer. The entropy of modes under about 100 cm⁻¹ is damped by Grimme's formula. All the methods share these terms.", "rates": "Transition-state theory from the free reactants over each saddle, with Eckart's tunnelling. That is in series with their meeting, as hard spheres 5 Å across, and with the products' parting, by detailed balance with such a meeting (or for a single product, with its falling apart at kT/h). They're forward rates, in the limit of high pressure, with any complex in a steady state. An error of 10 kJ/mol changes one eightfold at 300 °C. The shared entropies' error can be tenfold too, and isn't in the spread."}, "known_errors": ["Against measurements on small molecules, ωB97M-V missed three of our five marks. Its reaction enthalpies are off by 7 kJ/mol on average (8%) in 27 cases with no transition metal, which passed, and by 20 (24%) in 14 with one, which missed. Its 16 rates of abstraction are off threefold on average, which passed. Its 12 other rates are off twentyfold, and their changes between like cases by 106%, which missed. The worst are its only two of transition metals: Ti(NMe2)4 with NH3 is ten million times too slow, for no known reason, and Fe(CO)4 with H2, which changes spin, 20,000 times too fast. Its 20 activation energies are off by 7 kJ/mol (42%), which missed. In that order CCSD(T), which lacks that Ti case, is off by 6%, 16%, elevenfold, eightfold and 21%. Four more cases have no calculated rate. Nearly all the rates are of silanes and germanes, and none is of Mo, W, Ru, Rh or Ir, nor of an exchange between centres, a silylation, an addition to an oxo or a transfer of O.", "In 47 random cases with a rate, most of them small, a separate search from other random starts gave one over ten times higher in 1 (2%), by 300,000 times, and over ten times lower in 2.", "DFT refines only the potential's lowest saddle for a stage, unless that fails. "], "molecules": {"WH2(O)F2": {"spin": "singlet", "reacting_bonds": ["W–F 1.87 Å, order 0.96"], "charges_e": ["W +0.80"], "dipole_D": 0.5, "symmetry_number": 1}, "AlH3": {"spin": "singlet", "reacting_bonds": ["Al–H 1.59 Å, order 0.95"], "charges_e": ["Al +0.49"], "dipole_D": 0.0, "symmetry_number": 6}, "WH3(O)F": {"spin": "singlet", "reacting_bonds": ["W–H 1.69 Å, order 0.96"], "charges_e": ["W +0.67"], "dipole_D": 1.24, "symmetry_number": 1}, "AlH2F": {"spin": "singlet", "reacting_bonds": ["Al–F 1.66 Å, order 1.08"], "charges_e": ["Al +0.61"], "dipole_D": 1.37, "symmetry_number": 2}}, "reaction_enthalpy_at_298_K_kJ_mol": {"ωB97M-V": -97.4, "PW6B95-D3(BJ)": -95.6, "PBE0-D3(BJ)": -95.1, "r²SCAN-D4": -86.7, "CCSD(T)": -105.8, "range": "19.1 kJ/mol, 20% of their mean size", "signs": "agree"}, "of_which_zero_point_kJ_mol": 5.4, "reaction_entropy_at_298_K_J_mol_K": 13.0, "ωB97M-V_reaction_free_energy_at_1_bar_kJ_mol": {"100 °C": -102.3, "200 °C": -103.5, "300 °C": -104.6, "400 °C": -105.7}, "paths": [{"whole_spin": "singlet", "tries": 64, "path": "The lowest found. A lower one may exist.", "stages": [{"no_barrier": "On the potential the free reactants can fall together into the products' complex with no barrier. ωB97X-D3(BJ) single points at 24 places on that approach, from +2 to -194 kJ/mol over those molecules in their lowest spins, show none over 4 kJ/mol, though one between two of them wouldn't show, and that functional and basis tend to bind more than ωB97M-V does."}], "lowest_complexes_found": [{"what": "the reactants' complex", "enthalpy_over_the_free_reactants_at_298_K_kJ_mol": {"ωB97M-V": -151.2, "PW6B95-D3(BJ)": -156.0, "PBE0-D3(BJ)": -156.2, "r²SCAN-D4": -160.1, "range": "8.9 kJ/mol, 6% of their mean size", "signs": "agree"}, "entropy_at_298_K_J_mol_K": -154.8, "parting": ["W–F 1.86 Å, order 1.02", "Al–H 1.80 Å, order 0.35"], "forming": ["W–H 1.82 Å, order 0.57", "Al–F 3.89 Å, order 0.00"], "other_bonds_between_the_two": ["W–Al 2.78 Å, order 0.27", "O–Al 1.85 Å, order 0.68"], "charge_on_the_first_reactants_atoms_e": -0.07}]}], "rates": {"no_saddle": "The methods enter only by the reaction's free energy, so their agreement says nothing of the rate's error.", "°C": [100, 200, 300, 400], "log10_rate_constant_cm3_per_molecule_and_s": {"hard spheres": [-9.4, -9.3, -9.3, -9.2]}, "ωB97M-V_log10_chance_per_collision": [0.0, 0.0, 0.0, 0.0], "ωB97M-V_limited_at_300_°C_by": "the reactants' meeting, so this is only a ceiling, and the need to line up can make the real rate far lower"}, "doubts": ["Some of these results are doubtful; see the notes after them."], "notes_on_the_results": {"doubts": ["At 100 °C and 1 bar a complex's free energy in ωB97M-V is 82 kJ/mol under both the free reactants' and the products'. So once collisions have cooled it the pair can be held there, and the products may come far more slowly than this rate, which counts only free reactants."]}, "run_times": ["search over shapes, conformers and spins, with the learned potential OrbMol-v2, 4 runs (4 to 6 atoms): 10 to 15 s each on 4 vCPUs (AMD EPYC, Intel Xeon).", "ωB97X-D3(BJ) relaxations and vibrations, and single points in four functionals, in PySCF, 3 runs (6 atoms): 107 to 171 s each on 8 vCPUs (AMD EPYC).", "search for forms with the ligands in other places, with the learned potential OrbMol-v2, 2 runs (6 atoms): 28 to 33 s each on 4 vCPUs (AMD EPYC).", "ωB97X-D3(BJ) relaxations and vibrations, and single points in four functionals, in PySCF, 3 runs (4 to 6 atoms): 15 to 103 s each on 4 vCPUs (AMD EPYC).", "search for a reaction's path, with the learned potential OrbMol-v2 (10 atoms): 184 s on 16 vCPUs (AMD EPYC).", "ωB97X-D3(BJ) single points along a path, in PySCF (10 atoms): 149 s on 8 vCPUs (Intel Xeon).", "ωB97X-D3(BJ) relaxation of a complex, its vibrations, and single points in four functionals, in PySCF, 2 runs (10 atoms): 457 to 504 s each on 8 vCPUs (AMD EPYC).", "ωB97X-V relaxation of a complex, its vibrations, and single points in four functionals, in PySCF (10 atoms): 517 s on 32 vCPUs (AMD EPYC).", "CCSD(T) in a triple-zeta basis, and MP2 in that and a quadruple-zeta one, in PySCF (6 atoms): 212 s on 8 vCPUs (AMD EPYC).", "CCSD(T) in a triple-zeta basis, and MP2 in that and a quadruple-zeta one, in PySCF, 3 runs (4 to 6 atoms): 7 to 126 s each on 4 vCPUs (AMD EPYC)."]}